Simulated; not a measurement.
{"material": "Pnma AgTe(100) on R-3m NaRhO₂(10-14)", "family": "junctions of semiconductors and insulators", "design": {"substrate": "NaRhO2", "film": "AgTe", "fit": 1}, "method": "Our DFT code. r²SCAN+rVV10 with PAW at 480 eV and a dipole correction, on two stoichiometric slabs that meet at one interface, in vacuum. A metal's slab is about 12 Å thick, and another's about 18 to 22 Å, or less in the densest crystals. The learned potential PET-MAD, with D3, thins the strained film, relaxes each slab's far face, and searches the placings of a few stored endings. It moves a magnetic metal, and some other magnets, only as a whole, and those thin as a usual metal does. For up to three pairs of endings, DFT then relaxes up to 6 Å on each side of the interface, with the rest of the film rigid, and the same atoms of each slab alone. The values are those of the pair with the highest work of separation less the cost of its two cuts, which is the potential's less what the bare slabs gain in DFT. Band edges are the unstrained bulk crystals' in HSE06, plus spin–orbit shifts from r²SCAN in VASP where an element is as heavy as Cu (in a magnet, only with Se, Br, Te or I). They are lined up by the atoms' potentials in each slab's middle, and followed to the interface along any field there. Where a metal's carriers enter r²SCAN's own bands, they are read just behind the relaxed atoms. The crystals were relaxed once beforehand in VASP's r²SCAN+rVV10, and PET-MAD ranked their faces.", "check_against_measurements": {"summary": "The valence offsets were compared with published measurements on 103 pairs, whatever face was measured, and the conduction offsets on 40, many of them derived from measured gaps. They were 0.91 and 0.93 eV off (root mean square). Half of the valence offsets were within 0.38 eV, but 19 missed by over 1 eV, and the worst by 3.9 eV. Sorted afterwards, those with a face that is said to be made neutral by a partly filled plane, or with a warning of a field, did no better than predicting no change, and those with a gap of over 6 eV were about 1.2 eV off. The work and the dipole are unchecked. About a fifth of the library was added after this comparison: most of its magnets, ordered alloys and semimetals, every crystal of over 24 atoms, and those with Pr, Nd or a noble gas.", "properties": {"valence offset": {"bar": "missed, with a mean error in a change of 0.92 eV, against a bar of 0.35 and 1.76 for predicting no change", "least_change_taken_as_resolved": "0.95 eV"}, "conduction offset": {"bar": "missed, with a mean error in a change of 0.70 eV, against a bar of 0.35 and 1.42 for predicting no change", "least_change_taken_as_resolved": "0.95 eV"}}}, "known_limit": "Our DFT code often warns that a k-mesh, which is shifted off Γ, lacks the crystal's symmetry. For 107 bulk crystals with that warning, the HSE06 gaps were within 0.1 eV of VASP's. Its effect on the slabs is untested.", "no_result": "The band edges of bulk AgTe couldn't be calculated, so no DFT was run on the interface. The electrons did not reach self-consistency.", "run_times": ["r²SCAN+rVV10 potentials and edges of a bulk crystal in our DFT code, 2 runs (4 to 32 atoms): 4 to 20 s each on 16 vCPUs (AMD EPYC).", "HSE06 band edges of a bulk crystal in our DFT code (4 atoms): 7 s on 16 vCPUs (AMD EPYC).", "HSE06 band edges of a bulk crystal in our DFT code (32 atoms): 47 s on 60 vCPUs (Intel Xeon).", "structure search with the learned potential PET-MAD and D3 (240 atoms): 732 s on 16 vCPUs (AMD EPYC)."]}